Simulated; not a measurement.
{"material": "Immm Nb₃B₄(001) on 4H SiC(10-10)", "family": "metals on semiconductors and insulators", "design": {"substrate": "SiC 4H", "film": "Nb3B4", "fit": 1}, "method": "One abrupt interface between two stoichiometric slabs in vacuum, at 0 K, with the film strained to the substrate. Indices are on the axes of each space group's standard setting. Each crystal was relaxed beforehand in r²SCAN+rVV10 in VASP. The learned potential PET-MAD ranked its faces and endings, and with D3 chose the arrangement, and but for magnetic metals and some other magnets set the film's thinning and inner displacements and each slab's far face, which DFT holds as they are. r²SCAN+rVV10 in our DFT code (PAW, 480 eV, dipole correction) relaxed up to 6 Å on each side of the interface, and the same atoms of each slab alone, for up to three pairs of endings. The values are those of the pair with the highest work of separation less the cost of its two cuts, which is the potential's less what the bare slabs gain in DFT. Band edges are those of the unstrained bulk crystals in HSE06, plus any spin–orbit shift from r²SCAN in VASP, lined up by the atoms' potentials in each slab's middle, and followed to the interface along any field there.", "check_against_measurements": {"summary": "The barriers were compared with published measurements on 249 pairs, whatever face was measured and with a pair's two barriers related by its measured gap, and were 0.45 eV off for electrons and 0.53 for holes (root mean square), with the largest misses on wide gaps. Their differences between two substrates under one metal beat predicting none, though for electrons only narrowly without the gaps of over 5 eV, but those between two metals on one substrate didn't: they were 0.44 eV off against 0.38, though 70% of those measured at 0.2 eV or more had the right sign. The works were compared with those of 62 pairs, mostly from liquid drops on ceramics or glass and then raised by 28% (the median by which the solid metals' calculated surface energies exceed their liquids' measured surface tensions), and were 0.76 J/m² too high on average, most of all on nitrides, SiC and diamond, and their differences were worse than predicting none (1.04 against 0.54 J/m²). The dipole is unchecked. Where two metals' barriers were calculated to differ by 0.65 eV or more, the measured difference was typically a third of that, so a ranking of metals is the calculation's, and may not hold in real contacts. The 25 electron barriers that were calculated at 0.6 eV or less, with 1.5 eV or more for holes, were 0.5 eV too low on average. About a fifth of the library was added after this comparison: most of its magnets, ordered alloys and semimetals, every crystal of over 24 atoms, and those with Pr, Nd or a noble gas. Eleven electron barriers with those metals, seven of them Cr's, were then 0.77 eV off, or 0.43 without Cr on BN, which was 2.2 eV too low. Three more were stopped unfinished.", "properties": {"electron barrier": {"bar": "missed, with an error in a change of substrate of 0.63 eV, against a bar of 0.40 and 1.31 for predicting no change", "least_change_taken_as_resolved": "0.65 eV"}, "hole barrier": {"bar": "missed, with an error in a change of substrate of 0.80 eV, against a bar of 0.40 and 1.71 for predicting no change", "least_change_taken_as_resolved": "0.8 eV"}}, "failed": {"a barrier's change between two metals on one substrate": "an error of 0.44 eV, against a bar of 0.40 and 0.38 for predicting no change", "work of separation": "an error in a change of 1.04 J/m², against a bar of 0.45 and 0.54 for predicting no change"}}, "known_limit": "Against measurements of liquid metals on crystals with a gap, this method's works of separation did worse than predicting no change. They are those of ideal, clean faces, and can be many times the measured ones, above all on diamond, SiC and nitrides.", "warnings": ["Nothing tests how far the two crystals would react in time, or whether this interface could be grown. Other faces, endings or oxygen contents can give very different values."], "caution": "Some of these results are doubtful; see the notes after them.", "substrate": {"formula": "SiC", "space_group": "P6_3mc (4H)", "lattice_lengths_A": [3.074, 3.074, 10.063], "face": "(10-10)", "cells_in_the_ending": 1, "outer_planes_before_relaxing": "SiC, Si₂C₂ at 0.9 Å, SiC at 1.8 Å, SiC at 2.7 Å", "on_the_relaxed_bare_face": "each element's outermost atom lies at a depth of 0.0 Å for C and 0.1 Å for Si", "hse06_gap_eV": 3.14, "r2scan_rvv10_gap_without_spin_orbit_coupling_eV": 2.57, "spin_orbit_coupling_included": false, "bare_ionisation_energy_eV": 6.39, "bare_electron_affinity_eV": 3.25}, "film": {"formula": "Nb3B4", "space_group": "Immm", "lattice_lengths_A": [3.141, 3.298, 14.069], "face": "(001)", "cells_in_the_ending": 1, "outer_planes_before_relaxing": "Nb, B at 0.7 Å, B at 1.7 Å, Nb at 2.6 Å", "on_the_relaxed_bare_face": "each element's outermost atom lies at a depth of 0.0 Å for Nb and 0.7 Å for B", "note": "The lattice lengths are the unstrained crystal's, and the bare levels the strained film's.", "bare_work_function_eV": 4.14}, "fit": "3 cells of Nb₃B₄(001) on 1 of SiC(10-10), with [100] along [1-210], in 30.9 Å² and 98 atoms; the film is strained by +1.7% and −2.1% in the plane and +0.1% along its normal", "values": {"electron_barrier_eV": 1.58, "hole_barrier_eV": 1.56, "work_of_separation_J_per_m2": 4.73, "shortest_distance_across_A": 2.32, "interface_dipole_eV": -0.69}, "standard_errors": {}, "definitions": {"electron_barrier_eV": "The substrate's conduction edge less the Fermi level.", "hole_barrier_eV": "The Fermi level less the substrate's valence edge.", "work_of_separation_J_per_m2": "The energy to part the interface into two relaxed slabs, with the film still strained.", "shortest_distance_across_A": "The shortest distance between an atom of the substrate and one of the film.", "interface_dipole_eV": "How far joining raises the film's levels against the substrate's, from where a common vacuum level puts them."}, "search": ["the learned potential PET-MAD, with D3's dispersion, relaxed 32 placings, and has a work of separation of 4.76 J/m² for this one", "SiC ends, before relaxing and in one cell of its face, in SiC, Si₂C₂ at 0.9 Å, SiC at 1.8 Å, SiC at 2.7 Å", "Nb₃B₄ ends, before relaxing and in one cell of its face, in Nb, B at 0.7 Å, B at 1.7 Å, Nb at 2.6 Å"], "other_endings": [], "bonding": "shortest distance across 2.32 Å (Nb–C, the film's atom first); contacts within 1.17 times their covalent radii and 0.7 Å of both atoms' shortest: Nb–C 12.9 per nm² at 2.32–2.49 Å, Nb–Si 19.4 per nm² at 2.65–2.99 Å", "structure": {"cell_A": [[3.074, 0.0, 0.0], [0.0, 10.063, 0.0], [0.0, 0.0, 44.8]], "symbols": "Si C Si Si C C Si C Si C Si Si C C Si C Si C Si Si C C Si C Si C Si Si C C Si C Si C Si Si C C Si C Si C Si Si C C Si C Si C Si Si C C Si C Nb B B Nb B B Nb Nb B B Nb B B Nb Nb B B Nb B B Nb Nb B B Nb B B Nb Nb B B Nb B B Nb Nb B B Nb B B Nb", "substrate_atoms": 56, "positions_from_the_learned_potential_A": [[1.54, 2.4, 6.83], [1.54, 0.69, 6.76], [3.07, 9.98, 7.37], [3.07, 5.07, 7.68], [3.07, 8.19, 7.61], [3.07, 3.26, 7.38], [1.54, 7.62, 8.34], [1.54, 5.69, 8.42], [0.0, 2.47, 9.33], [3.07, 0.63, 9.29], [1.54, 0.0, 10.16], [1.54, 5.05, 10.22], [1.54, 8.18, 10.2], [1.54, 3.17, 10.15], [3.07, 7.58, 11.06], [3.07, 5.66, 11.07], [1.54, 2.52, 11.96], [1.54, 0.62, 11.96], [3.07, 0.0, 12.84], [3.07, 5.03, 12.84], [3.07, 8.18, 12.84], [3.07, 3.15, 12.84], [1.54, 7.55, 13.73], [1.54, 5.66, 13.73], [0.0, 2.52, 14.62], [0.0, 0.62, 14.62], [1.54, 0.0, 15.5], [1.54, 5.03, 15.5], [1.54, 8.18, 15.5], [1.54, 3.15, 15.5], [3.07, 7.55, 16.39], [3.07, 5.66, 16.39], [1.54, 2.52, 17.28], [1.54, 0.62, 17.28], [3.07, 0.0, 18.17], [3.07, 5.03, 18.17], [3.07, 8.18, 18.17], [3.07, 3.15, 18.17], [1.54, 7.55, 19.05], [1.54, 5.66, 19.05], [0.0, 2.52, 19.96], [0.0, 0.63, 19.93], [1.54, 0.01, 20.81], [1.54, 5.03, 20.81], [1.54, 8.19, 20.83], [1.54, 3.15, 20.86], [0.0, 7.56, 21.71], [0.0, 5.67, 21.69], [1.54, 2.51, 22.67], [1.54, 0.64, 22.57], [0.0, 0.11, 23.47], [0.0, 4.92, 23.41], [0.0, 8.26, 23.48], [0.0, 3.07, 23.56], [1.54, 7.51, 24.27], [1.54, 5.67, 24.24], [1.54, 7.3, 38.04], [0.0, 5.62, 37.33], [1.54, 5.62, 36.4], [3.07, 7.3, 35.49], [1.54, 5.62, 34.59], [0.0, 8.98, 33.64], [1.54, 7.3, 32.91], [0.0, 5.62, 31.07], [1.54, 7.31, 30.35], [3.07, 7.31, 29.4], [1.54, 9.01, 28.46], [0.0, 7.31, 27.6], [1.54, 7.33, 26.71], [0.0, 9.02, 25.86], [1.54, 3.95, 38.04], [0.0, 2.27, 37.33], [1.54, 2.27, 36.4], [3.07, 3.94, 35.49], [1.54, 2.27, 34.59], [0.0, 5.62, 33.64], [1.54, 3.95, 32.91], [0.0, 2.27, 31.07], [1.54, 3.94, 30.35], [0.0, 3.93, 29.4], [1.54, 5.61, 28.53], [0.0, 3.9, 27.58], [1.54, 3.9, 26.69], [0.0, 5.61, 25.98], [1.54, 0.59, 38.04], [0.0, 8.97, 37.33], [1.54, 8.98, 36.4], [3.07, 0.59, 35.49], [1.54, 8.98, 34.59], [0.0, 2.27, 33.64], [1.54, 0.59, 32.91], [0.0, 8.98, 31.07], [1.54, 0.6, 30.34], [3.07, 0.6, 29.38], [1.54, 2.26, 28.46], [3.07, 0.63, 27.55], [1.54, 0.64, 26.66], [0.0, 2.28, 25.71]], "relaxed_positions_A": [[1.54, 2.4, 6.83], [1.54, 0.69, 6.76], [3.07, 9.98, 7.37], [3.07, 5.07, 7.68], [3.07, 8.19, 7.61], [3.07, 3.26, 7.38], [1.54, 7.62, 8.34], [1.54, 5.69, 8.42], [0.0, 2.47, 9.33], [3.07, 0.63, 9.29], [1.54, 0.0, 10.16], [1.54, 5.05, 10.22], [1.54, 8.18, 10.2], [1.54, 3.17, 10.15], [3.07, 7.58, 11.06], [3.07, 5.66, 11.07], [1.54, 2.52, 11.96], [1.54, 0.62, 11.96], [3.07, 0.0, 12.84], [3.07, 5.03, 12.84], [3.07, 8.18, 12.84], [3.07, 3.15, 12.84], [1.54, 7.55, 13.73], [1.54, 5.66, 13.73], [0.0, 2.52, 14.62], [0.0, 0.62, 14.62], [1.54, 0.0, 15.5], [1.54, 5.03, 15.5], [1.54, 8.18, 15.5], [1.54, 3.15, 15.5], [3.07, 7.55, 16.39], [3.07, 5.66, 16.39], [1.54, 2.52, 17.28], [1.54, 0.62, 17.28], [3.07, 0.0, 18.17], [3.07, 5.03, 18.17], [3.07, 8.18, 18.17], [3.07, 3.15, 18.17], [1.54, 7.55, 19.05], [1.54, 5.66, 19.05], [-0.0, 2.52, 19.96], [0.0, 0.63, 19.94], [1.54, 0.01, 20.83], [1.54, 5.03, 20.82], [1.54, 8.19, 20.84], [1.54, 3.15, 20.85], [0.0, 7.56, 21.72], [0.0, 5.66, 21.7], [1.54, 2.51, 22.65], [1.54, 0.64, 22.58], [0.0, 0.11, 23.49], [0.0, 4.92, 23.43], [0.0, 8.26, 23.49], [0.0, 3.08, 23.55], [1.54, 7.51, 24.28], [1.54, 5.67, 24.26], [1.54, 7.28, 38.1], [-0.0, 5.6, 37.4], [1.54, 5.6, 36.46], [3.07, 7.27, 35.56], [1.54, 5.6, 34.65], [-0.0, 8.95, 33.7], [1.54, 7.28, 32.98], [0.0, 5.6, 31.13], [1.54, 7.28, 30.4], [3.07, 7.28, 29.45], [1.54, 8.97, 28.49], [0.0, 7.28, 27.64], [1.54, 7.29, 26.75], [0.0, 8.96, 25.88], [1.54, 3.92, 38.1], [-0.0, 2.24, 37.4], [1.54, 2.24, 36.46], [3.07, 3.92, 35.56], [1.54, 2.24, 34.65], [-0.0, 5.6, 33.7], [1.54, 3.92, 32.98], [0.0, 2.25, 31.13], [1.54, 3.91, 30.41], [0.0, 3.91, 29.45], [1.54, 5.58, 28.57], [0.0, 3.89, 27.6], [1.54, 3.87, 26.71], [0.0, 5.6, 26.0], [1.54, 0.57, 38.1], [-0.0, 8.95, 37.4], [1.54, 8.95, 36.46], [3.07, 0.57, 35.56], [1.54, 8.95, 34.65], [-0.0, 2.25, 33.7], [1.54, 0.57, 32.98], [0.0, 8.95, 31.13], [1.54, 0.57, 30.38], [3.07, 0.57, 29.43], [1.54, 2.24, 28.51], [3.07, 0.61, 27.55], [1.54, 0.63, 26.68], [0.0, 2.3, 25.78]], "largest_force_eV_per_A": 0.026}, "notes_on_the_results": {"warnings": ["Alone, the slab of SiC has states deep in its gap, as a face that isn't fully reconstructed does. Its bare levels, the dipole and the work may therefore be far from a real surface's, and so may the line-up where the crystals hardly bond."]}, "run_times": ["structure search with the learned potential PET-MAD and D3 (98 atoms): 213 s on 16 vCPUs (AMD EPYC).", "r²SCAN+rVV10 potentials and edges of a bulk crystal in our DFT code (8 atoms): 9 s on 16 vCPUs (AMD EPYC).", "HSE06 band edges of a bulk crystal in our DFT code (8 atoms): 6 s on 16 vCPUs (AMD EPYC).", "r²SCAN+rVV10 relaxation of a slab in our DFT code, 3 runs (42 to 98 atoms): 53 to 127 s each on 16 vCPUs (AMD EPYC).", "r²SCAN+rVV10 single point of a slab in our DFT code, 3 runs (42 to 98 atoms): 16 to 180 s each on 16 vCPUs (AMD EPYC, Intel Xeon)."]}